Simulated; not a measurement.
{"material": "Cm AlGa₃N₄(010) [wurtzite (11-20)] on F-43m ZnSe(110)", "family": "junctions of semiconductors and insulators", "design": {"substrate": "ZnSe", "film": "AlGa3N4", "fit": 1}, "method": "One abrupt interface between two stoichiometric slabs in vacuum, at 0 K, with the film strained to the substrate. Indices are on the axes of each space group's standard setting. Each crystal was relaxed beforehand in r²SCAN+rVV10 in VASP. The learned potential PET-MAD ranked its faces and endings, and with D3 chose the arrangement, and but for magnetic metals and some other magnets set the film's thinning and inner displacements and each slab's far face, which DFT holds as they are. r²SCAN+rVV10 in our DFT code (PAW, 480 eV, dipole correction) relaxed up to 6 Å on each side of the interface, and the same atoms of each slab alone, for up to three pairs of endings. The values are those of the pair with the highest work of separation less the cost of its two cuts, which is the potential's less what the bare slabs gain in DFT. Band edges are those of the unstrained bulk crystals in HSE06, plus any spin–orbit shift from r²SCAN in VASP, lined up by the atoms' potentials in each slab's middle, and followed to the interface along any field there.", "check_against_measurements": {"summary": "The valence offsets were compared with published measurements on 103 pairs, whatever face was measured, and the conduction offsets on 40, many of them derived from measured gaps. They were 0.91 and 0.93 eV off (root mean square). Half of the valence offsets were within 0.38 eV, but 19 missed by over 1 eV, and the worst by 3.9 eV. Sorted afterwards, those with a face that is said to be made neutral by a partly filled plane, or with a warning of a field, did no better than predicting no change, and those with a gap of over 6 eV were about 1.2 eV off. The work and the dipole are unchecked. About a fifth of the library was added after this comparison: most of its magnets, ordered alloys and semimetals, every crystal of over 24 atoms, and those with Pr, Nd or a noble gas.", "properties": {"valence offset": {"bar": "missed, with a mean error in a change of 0.92 eV, against a bar of 0.35 and 1.76 for predicting no change", "least_change_taken_as_resolved": "0.95 eV"}, "conduction offset": {"bar": "missed, with a mean error in a change of 0.70 eV, against a bar of 0.35 and 1.42 for predicting no change", "least_change_taken_as_resolved": "0.95 eV"}}}, "known_limit": "Our DFT code often warns that a k-mesh, which is shifted off Γ, lacks the crystal's symmetry. For 107 bulk crystals with that warning, the HSE06 gaps were within 0.1 eV of VASP's. Its effect on the slabs is untested.", "warnings": ["AlGa₃N₄ is a small ordered cell, which stands for a crystal whose mixed atoms are usually disordered. Its gap and band edges may differ from a random one's by a few tenths of an eV.", "Nothing tests how far the two crystals would react in time, or whether this interface could be grown. Other faces, endings or oxygen contents can give very different values."], "substrate": {"formula": "ZnSe", "space_group": "F-43m", "lattice_lengths_A": [5.645, 5.645, 5.645], "face": "(110)", "cells_in_the_ending": 1, "outer_planes_before_relaxing": "ZnSe, ZnSe at 2.0 Å", "on_the_relaxed_bare_face": "each element's outermost atom lies at a depth of 0.0 Å for Se and 0.6 Å for Zn", "hse06_gap_eV": 2.34, "r2scan_rvv10_gap_without_spin_orbit_coupling_eV": 1.87, "spin_orbit_coupling_included": true, "bare_ionisation_energy_eV": 6.18, "bare_electron_affinity_eV": 3.84}, "film": {"formula": "AlGa3N4", "space_group": "Cm", "lattice_lengths_A": [11.642, 3.161, 5.475], "face": "(010)", "cells_in_the_ending": 1, "outer_planes_before_relaxing": "AlGa₃N₄, AlGa₃N₄ at 1.6 Å", "on_the_relaxed_bare_face": "each element's outermost atom lies at a depth of 0.0 Å for N, 0.2 Å for Ga and 0.3 Å for Al", "note": "The lattice lengths are the unstrained crystal's, and the bare levels the strained film's.", "hse06_gap_eV": 3.73, "r2scan_rvv10_gap_without_spin_orbit_coupling_eV": 2.87, "spin_orbit_coupling_included": true, "bare_ionisation_energy_eV": 6.68, "bare_electron_affinity_eV": 2.95}, "fit": "2 cells of AlGa₃N₄(010) on 5 of ZnSe(110), with [001] along [001], in 112.7 Å² and 292 atoms; the film is strained by +3.1% and −2.9% in the plane and −0.2% along its normal", "values": {"valence_offset_eV": -0.58, "conduction_offset_eV": 0.81, "work_of_separation_J_per_m2": 0.76, "shortest_distance_across_A": 2.01, "interface_dipole_eV": -0.08, "alignment": "straddling (type I), with the lower conduction edge in ZnSe and the higher valence edge in ZnSe"}, "standard_errors": {}, "definitions": {"valence_offset_eV": "The film's valence edge less the substrate's.", "conduction_offset_eV": "The film's conduction edge less the substrate's.", "work_of_separation_J_per_m2": "The energy to part the interface into two relaxed slabs, with the film still strained.", "shortest_distance_across_A": "The shortest distance between an atom of the substrate and one of the film.", "interface_dipole_eV": "How far joining raises the film's levels against the substrate's, from where a common vacuum level puts them."}, "search": ["the learned potential PET-MAD, with D3's dispersion, relaxed 32 placings, and has a work of separation of 0.77 J/m² for this one", "ZnSe ends, before relaxing and in one cell of its face, in ZnSe, ZnSe at 2.0 Å", "AlGa₃N₄ ends, before relaxing and in one cell of its face, in AlGa₃N₄, AlGa₃N₄ at 1.6 Å", "AlGa₃N₄'s indices are on its ordered cell's axes, and its (010) is the (11-20) face of its parent wurtzite"], "other_endings": [], "bonding": "shortest distance across 2.01 Å (N–Zn, the film's atom first); contacts within 1.17 times their covalent radii and 0.7 Å of both atoms' shortest: N–Zn 3.6 per nm² at 2.01–2.07 Å, Ga–Se 2.7 per nm² at 2.55–2.59 Å, Al–Zn 0.9 per nm² at 2.62 Å, Al–Se 0.9 per nm² at 2.68 Å", "structure": {"cell_A": [[0.0, 5.645, 0.0], [-19.957, 0.0, 0.0], [0.0, 0.0, 50.4]], "symbols": "Zn Se Zn Se Zn Se Zn Se Zn Se Zn Se Zn Se Zn Se Zn Se Zn Se Zn Se Zn Se Zn Se Zn Se Zn Se Zn Se Zn Se Zn Se Zn Se Zn Se Zn Se Zn Se Zn Se Zn Se Zn Se Zn Se Zn Se Zn Se Zn Se Zn Se Zn Se Zn Se Zn Se Zn Se Zn Se Zn Se Zn Se Zn Se Zn Se Zn Se Zn Se Zn Se Zn Se Zn Se Zn Se Zn Se Zn Se Zn Se Zn Se Zn Se Ga Ga Ga Al N N N N Ga Ga Ga Al N N N N Ga Ga Ga Al N N N N Ga Ga Ga Al N N N N Ga Ga Ga Al N N N N Ga Ga Ga Al N N N N Ga Ga Ga Al N N N N Ga Ga Ga Al N N N N Ga Ga Ga Al N N N N Ga Ga Ga Al N N N N Ga Ga Ga Al N N N N Ga Ga Ga Al N N N N Ga Ga Ga Al N N N N Ga Ga Ga Al N N N N Ga Ga Ga Al N N N N Ga Ga Ga Al N N N N Ga Ga Ga Al N N N N Ga Ga Ga Al N N N N Ga Ga Ga Al N N N N Ga Ga Ga Al N N N N Ga Ga Ga Al N N N N Ga Ga Ga Al N N N N Ga Ga Ga Al N N N N Ga Ga Ga Al N N N N", "substrate_atoms": 100, "positions_from_the_learned_potential_A": [[-13.97, 3.24, 7.15], [-11.98, 4.36, 6.52], [-15.96, 5.63, 8.59], [-13.97, 1.41, 8.69], [-13.97, 2.83, 10.69], [-15.97, 4.25, 10.65], [-15.97, 0.0, 12.66], [-13.97, 1.41, 12.66], [-13.97, 2.82, 14.65], [-15.97, 4.23, 14.65], [-15.97, 0.0, 16.65], [-13.97, 1.41, 16.65], [-13.97, 2.82, 18.65], [-15.97, 4.23, 18.65], [-16.0, 0.04, 20.61], [-13.98, 1.46, 20.61], [-13.98, 3.1, 22.39], [-15.95, 4.38, 22.66], [-15.37, 0.08, 24.67], [-13.95, 1.99, 24.5], [-9.98, 3.24, 7.15], [-7.99, 4.36, 6.52], [-11.97, 5.63, 8.59], [-9.98, 1.41, 8.69], [-9.98, 2.83, 10.69], [-11.97, 4.25, 10.65], [-11.97, 0.0, 12.66], [-9.98, 1.41, 12.66], [-9.98, 2.82, 14.65], [-11.97, 4.23, 14.65], [-11.97, 0.0, 16.65], [-9.98, 1.41, 16.65], [-9.98, 2.82, 18.65], [-11.97, 4.23, 18.65], [-11.98, 0.11, 20.51], [-9.97, 1.45, 20.6], [-10.0, 3.09, 22.36], [-11.98, 4.52, 22.6], [-11.98, 0.8, 24.06], [-9.95, 1.9, 24.44], [-5.99, 3.24, 7.15], [-3.99, 4.36, 6.52], [-7.98, 5.63, 8.59], [-5.99, 1.41, 8.69], [-5.99, 2.83, 10.69], [-7.98, 4.25, 10.65], [-7.98, 0.0, 12.66], [-5.99, 1.41, 12.66], [-5.99, 2.82, 14.65], [-7.98, 4.23, 14.65], [-7.98, 0.0, 16.65], [-5.99, 1.41, 16.65], [-5.99, 2.82, 18.65], [-7.98, 4.23, 18.65], [-7.93, 0.04, 20.6], [-5.95, 1.38, 20.64], [-6.12, 2.63, 22.75], [-7.98, 4.29, 22.59], [-8.54, 0.01, 24.5], [-6.24, 1.1, 24.67], [-2.0, 3.24, 7.15], [-0.0, 4.36, 6.52], [-3.99, 5.63, 8.59], [-2.0, 1.41, 8.69], [-1.99, 2.83, 10.69], [-3.99, 4.25, 10.65], [-3.99, 0.0, 12.66], [-2.0, 1.41, 12.66], [-2.0, 2.82, 14.65], [-3.99, 4.23, 14.65], [-3.99, 0.0, 16.65], [-2.0, 1.41, 16.65], [-2.0, 2.82, 18.65], [-3.99, 4.23, 18.65], [-3.98, 5.52, 20.74], [-1.98, 1.32, 20.67], [-1.95, 2.65, 22.76], [-4.05, 3.95, 22.7], [-4.23, 5.5, 24.55], [-1.97, 0.93, 24.54], [-17.97, 3.24, 7.15], [-15.97, 4.36, 6.52], [-19.96, 5.63, 8.59], [-17.96, 1.41, 8.69], [-17.96, 2.83, 10.69], [-19.96, 4.25, 10.65], [0.0, 0.0, 12.66], [-17.96, 1.41, 12.66], [-17.96, 2.82, 14.65], [0.0, 4.23, 14.65], [0.0, 0.0, 16.65], [-17.96, 1.41, 16.65], [-17.96, 2.82, 18.65], [0.0, 4.23, 18.65], [-19.95, 5.52, 20.75], [-17.98, 1.4, 20.65], [-17.78, 2.71, 22.72], [-19.86, 4.0, 22.74], [-19.71, 5.56, 24.63], [-17.66, 1.21, 24.67], [-4.94, 0.65, 43.62], [-7.44, 2.14, 43.61], [-9.92, 0.63, 43.62], [-2.44, 2.13, 43.59], [-6.75, 0.43, 43.77], [-9.25, 2.34, 43.88], [-1.75, 0.48, 43.81], [-4.19, 2.32, 43.84], [-19.81, 3.29, 42.32], [-2.34, 5.12, 42.3], [-4.83, 3.28, 42.32], [-7.32, 5.13, 42.29], [-1.79, 3.24, 42.25], [-4.26, 5.13, 42.27], [-6.76, 3.32, 42.27], [-9.2, 5.13, 42.27], [-4.85, 0.45, 40.66], [-7.33, 2.31, 40.66], [-9.82, 0.44, 40.66], [-2.34, 2.31, 40.66], [-6.79, 0.41, 40.68], [-9.26, 2.31, 40.7], [-1.78, 0.48, 40.68], [-4.23, 2.31, 40.69], [-19.81, 3.26, 39.11], [-2.34, 5.14, 39.11], [-4.83, 3.25, 39.11], [-7.33, 5.14, 39.11], [-1.8, 3.24, 39.11], [-4.27, 5.12, 39.11], [-6.77, 3.31, 39.11], [-9.21, 5.11, 39.11], [-4.85, 0.44, 37.53], [-7.33, 2.31, 37.53], [-9.82, 0.43, 37.53], [-2.34, 2.32, 37.53], [-6.79, 0.42, 37.53], [-9.26, 2.3, 37.53], [-1.78, 0.49, 37.53], [-4.22, 2.29, 37.53], [-19.81, 3.26, 35.95], [-2.34, 5.14, 35.95], [-4.83, 3.25, 35.95], [-7.33, 5.14, 35.95], [-1.8, 3.24, 35.95], [-4.27, 5.12, 35.95], [-6.77, 3.31, 35.95], [-9.21, 5.11, 35.95], [-4.85, 0.44, 34.37], [-7.33, 2.31, 34.38], [-9.82, 0.43, 34.37], [-2.34, 2.32, 34.38], [-6.79, 0.42, 34.38], [-9.26, 2.3, 34.37], [-1.78, 0.49, 34.38], [-4.22, 2.29, 34.37], [-19.81, 3.26, 32.8], [-2.34, 5.14, 32.8], [-4.83, 3.25, 32.8], [-7.33, 5.14, 32.8], [-1.8, 3.24, 32.8], [-4.27, 5.12, 32.8], [-6.77, 3.31, 32.8], [-9.21, 5.11, 32.8], [-4.86, 0.44, 31.22], [-7.34, 2.31, 31.23], [-9.82, 0.43, 31.2], [-2.34, 2.31, 31.24], [-6.8, 0.42, 31.24], [-9.27, 2.3, 31.2], [-1.77, 0.49, 31.24], [-4.22, 2.28, 31.23], [-19.82, 3.26, 29.69], [-2.34, 5.13, 29.68], [-4.85, 3.25, 29.69], [-7.34, 5.15, 29.68], [-1.8, 3.24, 29.69], [-4.27, 5.11, 29.64], [-6.78, 3.32, 29.68], [-9.23, 5.13, 29.58], [-4.83, 0.44, 28.05], [-7.33, 2.36, 28.06], [-9.8, 0.45, 27.94], [-2.33, 2.34, 28.09], [-6.76, 0.49, 28.15], [-9.26, 2.3, 28.01], [-1.77, 0.54, 28.14], [-4.2, 2.26, 28.1], [-19.93, 3.34, 26.76], [-2.32, 5.12, 26.64], [-4.9, 3.35, 26.74], [-7.27, 5.1, 26.71], [-1.78, 3.34, 26.64], [-4.2, 5.06, 26.51], [-6.71, 3.42, 26.63], [-9.08, 5.09, 26.39], [-14.92, 0.65, 43.62], [-17.42, 2.14, 43.61], [-19.9, 0.63, 43.62], [-12.42, 2.13, 43.59], [-16.73, 0.43, 43.77], [-19.23, 2.34, 43.88], [-11.73, 0.48, 43.81], [-14.17, 2.32, 43.84], [-9.83, 3.29, 42.32], [-12.32, 5.12, 42.3], [-14.81, 3.28, 42.32], [-17.3, 5.13, 42.29], [-11.77, 3.24, 42.25], [-14.24, 5.13, 42.27], [-16.74, 3.32, 42.27], [-19.18, 5.13, 42.27], [-14.83, 0.45, 40.66], [-17.31, 2.31, 40.66], [-19.8, 0.44, 40.66], [-12.32, 2.31, 40.66], [-16.77, 0.41, 40.68], [-19.24, 2.31, 40.7], [-11.76, 0.48, 40.68], [-14.21, 2.31, 40.69], [-9.83, 3.26, 39.11], [-12.32, 5.14, 39.11], [-14.81, 3.25, 39.11], [-17.31, 5.14, 39.11], [-11.78, 3.24, 39.11], [-14.25, 5.12, 39.11], [-16.75, 3.31, 39.11], [-19.19, 5.11, 39.11], [-14.82, 0.44, 37.53], [-17.31, 2.31, 37.53], [-19.8, 0.43, 37.53], [-12.32, 2.32, 37.53], [-16.77, 0.42, 37.53], [-19.24, 2.3, 37.53], [-11.76, 0.49, 37.53], [-14.2, 2.29, 37.53], [-9.83, 3.26, 35.95], [-12.32, 5.14, 35.95], [-14.81, 3.25, 35.95], [-17.31, 5.14, 35.95], [-11.78, 3.24, 35.95], [-14.25, 5.12, 35.95], [-16.75, 3.31, 35.95], [-19.19, 5.11, 35.95], [-14.82, 0.44, 34.37], [-17.31, 2.31, 34.38], [-19.8, 0.43, 34.37], [-12.32, 2.32, 34.38], [-16.77, 0.42, 34.38], [-19.24, 2.3, 34.37], [-11.76, 0.49, 34.38], [-14.2, 2.29, 34.37], [-9.83, 3.26, 32.8], [-12.32, 5.14, 32.8], [-14.81, 3.25, 32.8], [-17.31, 5.14, 32.8], [-11.78, 3.24, 32.8], [-14.25, 5.12, 32.8], [-16.75, 3.31, 32.8], [-19.19, 5.11, 32.8], [-14.82, 0.44, 31.21], [-17.3, 2.31, 31.23], [-19.8, 0.43, 31.23], [-12.32, 2.32, 31.23], [-16.76, 0.42, 31.23], [-19.23, 2.29, 31.23], [-11.75, 0.49, 31.22], [-14.2, 2.29, 31.22], [-9.84, 3.26, 29.62], [-12.3, 5.14, 29.66], [-14.82, 3.26, 29.65], [-17.3, 5.15, 29.67], [-11.79, 3.24, 29.67], [-14.24, 5.13, 29.59], [-16.75, 3.32, 29.67], [-19.19, 5.11, 29.65], [-14.87, 0.46, 28.02], [-17.29, 2.37, 28.03], [-19.82, 0.43, 28.09], [-12.32, 2.35, 28.07], [-16.8, 0.48, 28.1], [-19.21, 2.26, 28.1], [-11.75, 0.54, 28.04], [-14.2, 2.28, 28.06], [-9.89, 3.37, 26.54], [-12.49, 5.03, 26.73], [-14.88, 3.3, 26.58], [-17.42, 5.11, 26.65], [-11.75, 3.38, 26.66], [-14.33, 5.14, 26.37], [-16.7, 3.46, 26.6], [-19.25, 5.05, 26.54]], "relaxed_positions_A": [[-13.97, 3.24, 7.15], [-11.98, 4.36, 6.52], [-15.96, 5.63, 8.59], [-13.97, 1.41, 8.69], [-13.97, 2.83, 10.69], [-15.97, 4.25, 10.65], [-15.97, 0.0, 12.66], [-13.97, 1.41, 12.66], [-13.97, 2.82, 14.65], [-15.97, 4.23, 14.65], [-15.97, 0.0, 16.65], [-13.97, 1.41, 16.65], [-13.97, 2.82, 18.65], [-15.97, 4.23, 18.65], [-16.01, 0.04, 20.61], [-13.98, 1.47, 20.62], [-13.98, 3.11, 22.39], [-15.95, 4.38, 22.66], [-15.37, 0.07, 24.68], [-13.96, 2.0, 24.51], [-9.98, 3.24, 7.15], [-7.99, 4.36, 6.52], [-11.97, 5.63, 8.59], [-9.98, 1.41, 8.69], [-9.98, 2.83, 10.69], [-11.97, 4.25, 10.65], [-11.97, 0.0, 12.66], [-9.98, 1.41, 12.66], [-9.98, 2.82, 14.65], [-11.97, 4.23, 14.65], [-11.97, 0.0, 16.65], [-9.98, 1.41, 16.65], [-9.98, 2.82, 18.65], [-11.97, 4.23, 18.65], [-11.98, 0.11, 20.51], [-9.96, 1.45, 20.6], [-10.0, 3.1, 22.36], [-11.98, 4.53, 22.61], [-11.98, 0.8, 24.08], [-9.95, 1.9, 24.45], [-5.99, 3.24, 7.15], [-3.99, 4.36, 6.52], [-7.98, 5.63, 8.59], [-5.99, 1.41, 8.69], [-5.99, 2.83, 10.69], [-7.98, 4.25, 10.65], [-7.98, 0.0, 12.66], [-5.99, 1.41, 12.66], [-5.99, 2.82, 14.65], [-7.98, 4.23, 14.65], [-7.98, 0.0, 16.65], [-5.99, 1.41, 16.65], [-5.99, 2.82, 18.65], [-7.98, 4.23, 18.65], [-7.93, 0.04, 20.59], [-5.94, 1.38, 20.63], [-6.12, 2.64, 22.73], [-7.97, 4.3, 22.58], [-8.52, 0.01, 24.5], [-6.23, 1.14, 24.65], [-2.0, 3.24, 7.15], [-0.0, 4.36, 6.52], [-3.99, 5.63, 8.59], [-2.0, 1.41, 8.69], [-1.99, 2.83, 10.69], [-3.99, 4.25, 10.65], [-3.99, 0.0, 12.66], [-2.0, 1.41, 12.66], [-2.0, 2.82, 14.65], [-3.99, 4.23, 14.65], [-3.99, 0.0, 16.65], [-2.0, 1.41, 16.65], [-2.0, 2.82, 18.65], [-3.99, 4.23, 18.65], [-3.97, 5.52, 20.75], [-1.98, 1.32, 20.67], [-1.95, 2.65, 22.75], [-4.04, 3.96, 22.69], [-4.24, 5.5, 24.55], [-1.96, 0.92, 24.53], [-17.97, 3.24, 7.15], [-15.97, 4.36, 6.52], [-19.96, 5.63, 8.59], [-17.96, 1.41, 8.69], [-17.96, 2.83, 10.69], [-19.96, 4.25, 10.65], [0.0, 0.0, 12.66], [-17.96, 1.41, 12.66], [-17.96, 2.82, 14.65], [0.0, 4.23, 14.65], [0.0, 0.0, 16.65], [-17.96, 1.41, 16.65], [-17.96, 2.82, 18.65], [0.0, 4.23, 18.65], [-19.95, 5.52, 20.76], [-17.99, 1.4, 20.64], [-17.78, 2.71, 22.7], [-19.86, 4.0, 22.73], [-19.69, 5.56, 24.63], [-17.66, 1.24, 24.66], [-4.95, 0.65, 43.64], [-7.45, 2.14, 43.62], [-9.93, 0.63, 43.63], [-2.44, 2.13, 43.61], [-6.76, 0.43, 43.79], [-9.25, 2.34, 43.89], [-1.76, 0.47, 43.83], [-4.2, 2.32, 43.85], [-19.82, 3.28, 42.33], [-2.34, 5.11, 42.31], [-4.84, 3.28, 42.33], [-7.33, 5.12, 42.3], [-1.8, 3.24, 42.26], [-4.27, 5.12, 42.28], [-6.77, 3.31, 42.28], [-9.21, 5.12, 42.29], [-4.85, 0.45, 40.68], [-7.34, 2.3, 40.67], [-9.83, 0.44, 40.67], [-2.35, 2.31, 40.67], [-6.8, 0.4, 40.69], [-9.27, 2.31, 40.71], [-1.79, 0.48, 40.7], [-4.24, 2.3, 40.71], [-19.82, 3.26, 39.12], [-2.35, 5.13, 39.12], [-4.84, 3.25, 39.12], [-7.33, 5.13, 39.12], [-1.81, 3.23, 39.12], [-4.28, 5.11, 39.12], [-6.78, 3.31, 39.12], [-9.22, 5.11, 39.12], [-4.85, 0.44, 37.54], [-7.34, 2.31, 37.54], [-9.83, 0.43, 37.54], [-2.35, 2.31, 37.54], [-6.79, 0.41, 37.54], [-9.27, 2.29, 37.54], [-1.79, 0.48, 37.54], [-4.23, 2.28, 37.54], [-19.82, 3.26, 35.96], [-2.35, 5.13, 35.97], [-4.84, 3.25, 35.96], [-7.33, 5.13, 35.97], [-1.81, 3.23, 35.97], [-4.28, 5.11, 35.96], [-6.78, 3.31, 35.97], [-9.22, 5.11, 35.96], [-4.85, 0.44, 34.39], [-7.34, 2.31, 34.39], [-9.83, 0.43, 34.39], [-2.35, 2.31, 34.39], [-6.79, 0.41, 34.39], [-9.27, 2.29, 34.39], [-1.79, 0.48, 34.39], [-4.23, 2.28, 34.39], [-19.82, 3.26, 32.81], [-2.35, 5.13, 32.81], [-4.84, 3.25, 32.81], [-7.33, 5.13, 32.81], [-1.81, 3.23, 32.81], [-4.28, 5.11, 32.81], [-6.78, 3.31, 32.81], [-9.22, 5.11, 32.81], [-4.86, 0.43, 31.23], [-7.35, 2.31, 31.24], [-9.82, 0.43, 31.21], [-2.35, 2.3, 31.25], [-6.8, 0.42, 31.25], [-9.27, 2.3, 31.22], [-1.78, 0.49, 31.25], [-4.23, 2.28, 31.24], [-19.82, 3.26, 29.7], [-2.34, 5.13, 29.68], [-4.85, 3.25, 29.69], [-7.34, 5.14, 29.69], [-1.8, 3.24, 29.71], [-4.27, 5.11, 29.65], [-6.78, 3.32, 29.7], [-9.23, 5.13, 29.59], [-4.83, 0.43, 28.05], [-7.34, 2.35, 28.07], [-9.81, 0.45, 27.95], [-2.34, 2.34, 28.1], [-6.76, 0.48, 28.16], [-9.26, 2.3, 28.03], [-1.77, 0.54, 28.14], [-4.2, 2.26, 28.11], [-19.93, 3.33, 26.74], [-2.32, 5.12, 26.63], [-4.9, 3.33, 26.72], [-7.28, 5.09, 26.74], [-1.78, 3.34, 26.66], [-4.2, 5.06, 26.51], [-6.71, 3.41, 26.66], [-9.08, 5.1, 26.4], [-14.92, 0.65, 43.64], [-17.43, 2.14, 43.62], [-19.91, 0.63, 43.63], [-12.42, 2.13, 43.61], [-16.73, 0.43, 43.79], [-19.23, 2.34, 43.89], [-11.74, 0.47, 43.83], [-14.18, 2.32, 43.85], [-9.84, 3.28, 42.33], [-12.32, 5.11, 42.31], [-14.82, 3.28, 42.33], [-17.31, 5.12, 42.3], [-11.78, 3.24, 42.26], [-14.25, 5.12, 42.28], [-16.75, 3.31, 42.28], [-19.19, 5.12, 42.29], [-14.83, 0.45, 40.68], [-17.32, 2.3, 40.67], [-19.81, 0.44, 40.67], [-12.33, 2.31, 40.67], [-16.78, 0.4, 40.69], [-19.25, 2.31, 40.71], [-11.77, 0.48, 40.7], [-14.21, 2.3, 40.71], [-9.84, 3.26, 39.12], [-12.33, 5.13, 39.12], [-14.82, 3.25, 39.12], [-17.31, 5.13, 39.12], [-11.78, 3.23, 39.12], [-14.26, 5.11, 39.12], [-16.76, 3.31, 39.12], [-19.2, 5.11, 39.12], [-14.83, 0.44, 37.54], [-17.32, 2.31, 37.54], [-19.81, 0.43, 37.54], [-12.32, 2.31, 37.54], [-16.77, 0.41, 37.54], [-19.25, 2.29, 37.54], [-11.77, 0.48, 37.54], [-14.21, 2.28, 37.54], [-9.84, 3.26, 35.96], [-12.33, 5.13, 35.97], [-14.82, 3.25, 35.96], [-17.31, 5.13, 35.97], [-11.78, 3.23, 35.97], [-14.26, 5.11, 35.96], [-16.76, 3.31, 35.97], [-19.2, 5.11, 35.96], [-14.83, 0.44, 34.39], [-17.32, 2.31, 34.39], [-19.81, 0.43, 34.39], [-12.32, 2.31, 34.39], [-16.77, 0.41, 34.39], [-19.25, 2.29, 34.39], [-11.77, 0.48, 34.39], [-14.21, 2.28, 34.39], [-9.84, 3.26, 32.81], [-12.33, 5.13, 32.81], [-14.82, 3.25, 32.81], [-17.31, 5.13, 32.81], [-11.78, 3.23, 32.81], [-14.26, 5.11, 32.81], [-16.76, 3.31, 32.81], [-19.2, 5.11, 32.81], [-14.82, 0.44, 31.21], [-17.31, 2.31, 31.23], [-19.8, 0.43, 31.24], [-12.32, 2.31, 31.24], [-16.76, 0.42, 31.24], [-19.23, 2.28, 31.25], [-11.76, 0.49, 31.23], [-14.21, 2.29, 31.23], [-9.85, 3.26, 29.63], [-12.31, 5.14, 29.66], [-14.82, 3.26, 29.65], [-17.31, 5.14, 29.68], [-11.79, 3.24, 29.69], [-14.24, 5.13, 29.6], [-16.75, 3.32, 29.69], [-19.19, 5.1, 29.66], [-14.88, 0.45, 28.02], [-17.3, 2.37, 28.04], [-19.82, 0.43, 28.09], [-12.32, 2.36, 28.07], [-16.8, 0.48, 28.11], [-19.21, 2.26, 28.12], [-11.75, 0.54, 28.04], [-14.2, 2.28, 28.06], [-9.89, 3.36, 26.54], [-12.49, 5.05, 26.7], [-14.88, 3.29, 26.57], [-17.42, 5.11, 26.66], [-11.75, 3.4, 26.68], [-14.34, 5.13, 26.37], [-16.7, 3.46, 26.62], [-19.24, 5.04, 26.54]], "largest_force_eV_per_A": 0.046}, "run_times": ["structure search with the learned potential PET-MAD and D3 (292 atoms): 533 s on 16 vCPUs (Intel Xeon).", "r²SCAN+rVV10 potentials and edges of a bulk crystal in our DFT code, 2 runs (2 to 8 atoms): 5 to 8 s each on 16 vCPUs (Intel Xeon).", "HSE06 band edges of a bulk crystal in our DFT code, 2 runs (2 to 8 atoms): 6 to 14 s each on 16 vCPUs (AMD EPYC, Intel Xeon).", "r²SCAN+rVV10 relaxation of a slab in our DFT code (292 atoms): 691 s on 60 vCPUs (AMD EPYC).", "r²SCAN+rVV10 single point of a slab in our DFT code (292 atoms): 476 s on 60 vCPUs (AMD EPYC).", "r²SCAN+rVV10 relaxation of a slab in our DFT code, 2 runs (100 to 192 atoms): 144 to 318 s each on 16 vCPUs (AMD EPYC).", "r²SCAN+rVV10 single point of a slab in our DFT code, 2 runs (100 to 192 atoms): 148 to 154 s each on 16 vCPUs (AMD EPYC, Intel Xeon)."]}